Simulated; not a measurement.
{"formula": "Zr5Si3B", "space_group": "P6_3/mcm", "property": "orbital make-up of the electronic states", "method": {"name": "r²SCAN, with Löwdin's projections of the states", "program": "our DFT code", "known_error": "In our tests on 61 crystals, our DFT code and VASP agreed within 0.05 eV on a centre and 1 point on a share nine times in ten, but another choice of orbitals often changes a share by 10 to 60% of itself, and typically moves a centre by 0.1 eV, or by 0.3 for an early metal's d and 0.7 for a metal's p."}, "notes": ["Our DFT code projects the states on free atoms' orbitals, made orthogonal by Löwdin's method, and our own script averages over energy, so counts and shares are approximate.", "A shell's centre is the mean energy of the middle 80% of its filled states, over all its element's atoms, and its marks are the means around their 10% and 90% points. Its count includes its share of the bonds, so a formally empty shell has one too.", "Energies are from the Fermi level, and states are counted down to −17 eV. A shell may have gaps between its marks, so its centre is a mean and needn't be a level. Weight in a distant band can pull a mark far out, and the centre too.", "Densities of states are of both spins, and are converged to about 5%, except beside narrow peaks and in dips. Those at the Fermi level are averaged over about 0.1 eV, so beside a steep edge they take in its tail.", "The rest of the states lies in shells that aren't named, such as most elements' outer s, or in no orbital, as between the atoms. Most metals' empty p shells aren't projected on, so their neighbours' counts and shares take in part of that weight."], "structure": {"cell": {"a": 8.059, "c": 5.614}, "sites": [["Zr", "4d", "1/3", "2/3", 0], ["Zr", "6g", 0.2442, 0, 0.25], ["Si", "6g", 0.6037, 0, 0.25], ["B", "2b", 0, 0, 0]], "relaxed_in": "r²SCAN", "starting_structure": "a guess, made by putting other elements into another crystal's structure, and relaxing or resizing it with learned potentials"}, "values": {"filled_shells": {"Zr 4d": {"electrons_per_atom": 3.1, "centre_eV": -2.0, "lower_mark_eV": -5.8, "upper_mark_eV": -0.3}, "Si 3p": {"electrons_per_atom": 3.0, "centre_eV": -2.54, "lower_mark_eV": -4.4, "upper_mark_eV": -1.1}, "B 2p": {"electrons_per_atom": 2.3, "centre_eV": -2.17, "lower_mark_eV": -4.6, "upper_mark_eV": -0.7}}, "states_at_the_fermi_level_per_eV_per_atom": 0.61, "mean_states_per_eV_per_atom_in_ranges_from_the_fermi_level": {"−1.5 to 0 eV": 0.69, "−0.3 to 0 eV": 0.66, "0 to 0.3 eV": 0.54, "0 to 1.5 eV": 0.39}, "shares_at_the_fermi_level_percent": {"Zr 4d": 80, "Si 3p": 8, "B 2p": 5, "the rest": 6}, "states_at_the_fermi_level_per_eV_per_atom_of_its_element": {"Zr 4d": 0.88, "Si 3p": 0.15, "B 2p": 0.3}}, "ground_state": {"method": "r²SCAN", "program": "our DFT code", "energy_above_hull_meV_per_atom": 79, "magnetic_order": "none"}, "notes_on_the_results": {"notes": ["Within 1.5 eV of the Fermi level the density of states, per eV and atom and averaged over about 0.1 eV, is highest (0.98) at −1.10 eV. Within 1.5 eV of the Fermi level it is lowest (0.28) at +0.45 eV."]}, "run_times": {"this_property": ["Our DFT code, r²SCAN single point with density of states (18 atoms, 175 k-points, 1,200-point k-mesh for the density of states): 13 s on 16 vCPUs (AMD EPYC)."]}}